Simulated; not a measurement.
{"formula": "Y6MnGe2S14", "space_group": "P3", "property": "surface energy and band edges", "of": {"face": "(0 0 0 1)", "terminations": ["half a plane of S, with S at 0.14 Å beneath it as cut", "half a plane of S, with 3 S at 1.28 Å and 3 Y at 1.55 Å beneath it as cut"]}, "method": {"name": "r²SCAN on a slab", "program": "dft"}, "notes": ["The cut leaves half of one plane on each side, and a face that ends in a whole plane can have very different values.", "The cut breaks 12.7 Y–S (2.78 to 3.44 Å) and 3.0 Ge–S (2.20 to 2.22 Å) bonds per nm², for the two new faces together.", "The slab's two sides differ, so its energy and stress are their means, and any pair of numbers is in the order of the terminations.", "The slab is bare and stoichiometric. A learned potential (PET-OMat) chose its cut and starting positions, from which r²SCAN relaxed it, with its middle held.", "The remaining notes are on the crystal's structure and ground state.", "r²SCAN can choose the wrong magnetic order, or give one to a crystal that really has none."], "caution": "The crystal's structure or ground state is in some doubt; see the notes after the results.", "values": {"mean_surface_energy_J_per_m2": null, "ionisation_energy_eV": null, "electron_affinity_eV": null}, "structure": {"cell": {"a": 9.789, "c": 5.872}, "sites": [["Y", "3d", 0.1392, 0.358, 0], ["Y", "3d", 0.3607, 0.2219, 0.4924], ["Mn", "1a", 0, 0, 0.6972], ["Ge", "1b", "1/3", "2/3", 0.5789], ["Ge", "1c", "2/3", "1/3", 0.0695], ["S", "1b", "1/3", "2/3", 0.205], ["S", "1c", "2/3", "1/3", 0.6966], ["S", "3d", 0.0993, 0.251, 0.4477], ["S", "3d", 0.0973, 0.5751, 0.7371], ["S", "3d", 0.2501, 0.1492, 0.93], ["S", "3d", 0.521, 0.0976, 0.229]], "relaxed_in": "r²SCAN", "starting_structure": "a guess, made by putting other elements into another crystal's structure, and relaxing or resizing it with learned potentials", "slab": {"atoms": 184, "thickness_A": 23.5, "surface_cell": {"a": 9.79, "b": 16.95, "gamma": 90.0}}}, "ground_state": {"method": "r²SCAN", "program": "dft", "energy_above_hull_meV_per_atom": 0, "magnetic_order": "antiferromagnetic"}, "notes_on_the_results": {"notes": ["The slab, or the cell that it's set against, may not have kept the crystal's state of spins and orbitals, since the slab has under a quarter of that cell's gap. More than 3.5 Å below the face, neighbouring atoms move 0.5 Å against each other as the slab relaxes, so it may no longer be a piece of this crystal. So its figures are unreliable, and none is given as a value.", "The remaining notes are on the crystal's structure and ground state.", "Without a U, the gap in r²SCAN of a compound with moments on an open d shell can be several times too narrow."], "on_the_method": {"known_error": "None applies, since it gives no value."}}, "run_times": {"this_property": ["The learned potential PET-OMat, first guess at the structure, which DFT may not use (46 atoms): 12 s on 4 vCPUs (AMD EPYC).", "The learned potential PET-OMat, screening and relaxations of candidate slabs, 6 runs: from 20 s (at most 96 atoms) to 8.6 min (at most 200 atoms, 8 faces) on 16 vCPUs (AMD EPYC), summing to 24 min.", "r²SCAN single point, 24 runs (spin-polarised): from 26 s (46 atoms, 18 k-points) to 47 min (230 atoms, 3 k-points, cell with vacuum) on 16 vCPUs (AMD EPYC), summing to 2.4 h.", "r²SCAN single point, 7 runs (spin-polarised): from 5.6 min (92 atoms, 144 k-points) to 61 min (230 atoms, 18 k-points, cell with vacuum) on 32 vCPUs, summing to 3.3 h.", "r²SCAN relaxation in a fixed cell, 7 runs (spin-polarised, cell with vacuum): from 56 s (46 atoms, 4 k-points, 7 steps) to 11 min (92 atoms, 12 k-points, 8 steps) on 16 vCPUs (AMD EPYC), summing to 35 min.", "r²SCAN relaxation in a fixed cell (184 atoms, 12 k-points, spin-polarised, cell with vacuum, 13 steps): 38 min on 32 vCPUs (Intel Xeon).", "r²SCAN single point with band energies, 3 runs (spin-polarised): from 19 s (46 atoms, 9 k-points, bands at 1 k-point) to 9.5 min (138 atoms, 6 k-points, bands at 14 k-points, cell with vacuum) on 16 vCPUs (AMD EPYC), summing to 15 min.", "r²SCAN single point with band energies (184 atoms, 24 k-points, bands at 14 k-points, spin-polarised, cell with vacuum): 21 min on 32 vCPUs (Intel Xeon).", "HSE06 single point with band energies (46 atoms, 9 k-points, bands at 1 k-point, spin-polarised): 82 s on 32 vCPUs (AMD EPYC).", "HSE06 single point, 2 runs (spin-polarised, cell with vacuum): 8.8 min (46 atoms, 9 k-points) and 10 min (92 atoms, 4 k-points) on 16 vCPUs (AMD EPYC).", "Together these used 202 vCPU-hours.", "These runs were for 7 cuts of its faces together."]}}